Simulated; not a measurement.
{"title": "Diffusion of Ar through Ru₂Al₃, as an interstitial", "series": ["Ar in intermetallic compounds, between the sites", "Light impurities in Ru₂Al₃, between the sites"], "method": "Plane-wave PAW DFT in VASP 6.6.1, in a neutral periodic cell of the ideal crystal, of fixed size, with no spin–orbit coupling. The supercells have no spin, though PBEsol tested the guest's main structures for a moment. The learned potentials PET-MAD-S 1.6 and PET-OMat-S 1.0 proposed structures and shaped the optimiser's steps, and give none of the values. r²SCAN relaxed them with quicker settings: a coarse 2×2×2 k-mesh, a smearing of 0.2 eV, a cutoff of 400 eV, and softer PAW datasets, some with fewer semicore shells. Those also gave the guest's force constants, by central differences with the host held still. Its final energies are single points at 500 eV, with the recommended or harder datasets, on a 5×5×5 mesh in the coarse mesh's density (Harris's energy), extrapolated from a smearing of 0.1 eV to none. For those each structure was given any symmetry that it had within 0.1 Å, and stretched to those datasets' lattice, which was relaxed at 800 eV. r²SCAN+rVV10, PBEsol and RPBE gave single points at those structures on the coarse mesh, stretched to each one's own lattice (for r²SCAN+rVV10 only to first order, by the pressure), and take r²SCAN's correction for the mesh and its force constants. Each relaxed its own gases and elements.", "search": "Between them the potentials found 14 forms and tried 65 paths. r²SCAN's runs on those that could matter numbered 36 for single points, 4 for relaxations and 9 for searches for saddles. Each new saddle that converged was followed down to its ends. Twenty random cases were searched again, harder and from another seed but with the same potentials. They gave no path that was over 0.02 eV (1%) lower. The guest may push out a host atom that stays near, but the crystal has no other defect. In a real film, grain boundaries are often much faster than the lattice.", "definitions": "A migration barrier is the highest saddle of the lowest path found on which the guest can travel without end in those directions, over its lowest form. Directions are on the conventional cell's three axes. The diffusivity is a lone interstitial's, from harmonic transition-state theory for each hop found, summed over the crystal's network of them. It counts only the guest's own vibrations, and leaves out the host's, tunnelling, recrossing, expansion, melting and changes of phase. The theory fails where a barrier is under a few kT, and an error of 0.1 eV is 0.75 decades at 400 °C. The activation energy and D₀ are those of the tangent to ln D against 1/kT. The permeability is the interstitials' steady flux times a film's thickness, with 1 bar of each named gas on one side and no guest on the other. It assumes a dilute solution, surfaces in equilibrium with the gases, and that no compound of the guest forms, so under a reactive gas it's only a coefficient, to be scaled down to the guest's real activity. A relaxation volume is the defect's swelling of the crystal at a fixed shape: the rise in the cell's pressure times its volume, over the bulk modulus for an even scaling of the perfect crystal. A free crystal's can differ much where the crystal is anisotropic or its atoms shift under pressure, and a small one even in sign. The strain energy is roughly what the even swelling would release, and hasn't been taken off.", "known_errors": "We found no sound measurement for this sort of guest and host, so these values are unchecked. In tests, a still finer mesh moved barriers by up to 0.04 eV (3%) in eight cases, harder datasets at 600 eV by up to 0.01 eV (1%) in six, and a self-consistent density by as much in five. The fine mesh's own correction can be 0.2 eV (about 10%), so the path that the coarse one chose may not be quite the lowest. The cell's size wasn't tested. Relaxation volumes come from the coarse mesh, and were up to 12% off for five interstitials, and probably about 20% for copper's vacancy, though one doubtful test gave 50%. A hop that seemed to lie well under the highest had only one single point, which can miss its top.", "doubts": ["Some of these results are doubtful; see the notes after them."], "host": {"name": "Ru₂Al₃", "structure": "Os₂Al₃ type", "space_group": "I4/mmm (139)", "r²SCAN lattice constants, Å": [3.077, 3.077, 14.277], "r²SCAN bulk modulus, under a uniform stretch with no relaxation, GPa": 199, "supercell": "125 sites, about 13 Å or more from their images", "formation energy, eV per atom": {"r²SCAN": -0.78, "r²SCAN+rVV10": -0.76, "PBEsol": -0.67, "RPBE": -0.68}, "r²SCAN mean Bader charges, e": {"Ru": -2.85, "Al": 1.9}}, "traps": "In r²SCAN, the Al vacancy binds this guest by 5.42 eV. In r²SCAN, the Ru vacancy binds this guest by 4.98 eV. With vacancies in equilibrium, r²SCAN has at most about 10^-18 of the guests as interstitials at 400 °C. So a measured diffusivity would be that much lower, unless the guest moves faster with vacancies, which wasn't calculated. Such traps lower the effective diffusivity, but not the steady permeation by interstitials.", "values": {"migration barrier within the (0 0 1) plane, eV": {"static": {"r²SCAN": 0.73, "r²SCAN+rVV10": 0.74, "PBEsol": 0.55, "RPBE": 0.45}, "with zero-point energies": {"r²SCAN": 0.73, "r²SCAN+rVV10": 0.74, "PBEsol": 0.55, "RPBE": 0.45}}, "migration barrier in all three dimensions, eV": {"static": {"r²SCAN": 2.01, "r²SCAN+rVV10": 2.0, "PBEsol": 1.75, "RPBE": 1.7}, "with zero-point energies": {"r²SCAN": 2.0, "r²SCAN+rVV10": 1.99, "PBEsol": 1.74, "RPBE": 1.69}}, "agreement": "r²SCAN, r²SCAN+rVV10, PBEsol and RPBE put the lowest static barrier from 0.45 to 0.74 eV, a spread of 40% of r²SCAN's value. Only r²SCAN is at its own minimum and saddle, which may explain part of that.", "diffusivity in the fastest direction": {"direction, in r²SCAN at 400 °C": "within the (0 0 1) plane", "log₁₀ D, with D in m²/s": {"100 °C": {"r²SCAN": -16.6, "r²SCAN+rVV10": -16.8, "PBEsol": -14.2, "RPBE": -12.8}, "400 °C": {"r²SCAN": -12.2, "r²SCAN+rVV10": -12.3, "PBEsol": -10.9, "RPBE": -10.1}, "800 °C": {"r²SCAN": -10.1, "r²SCAN+rVV10": -10.2, "PBEsol": -9.3, "RPBE": -8.8}}, "activation energy at 400 °C, eV": {"r²SCAN": 0.73, "r²SCAN+rVV10": 0.74, "PBEsol": 0.56, "RPBE": 0.45}, "log₁₀ D₀ at 400 °C, with D₀ in m²/s": {"r²SCAN": -6.7, "r²SCAN+rVV10": -6.7, "PBEsol": -6.7, "RPBE": -6.7}}, "diffusivity in the slowest direction": {"direction, in r²SCAN at 400 °C": "along [0 0 1]", "log₁₀ D, with D in m²/s": {"100 °C": {"r²SCAN": -32.3, "r²SCAN+rVV10": -32.3, "PBEsol": -28.7, "RPBE": -27.9}, "400 °C": {"r²SCAN": -20.5, "r²SCAN+rVV10": -20.5, "PBEsol": -18.4, "RPBE": -17.9}, "800 °C": {"r²SCAN": -15.1, "r²SCAN+rVV10": -15.1, "PBEsol": -13.8, "RPBE": -13.5}}, "activation energy at 400 °C, eV": {"r²SCAN": 1.94, "r²SCAN+rVV10": 1.94, "PBEsol": 1.68, "RPBE": 1.63}, "log₁₀ D₀ at 400 °C, with D₀ in m²/s": {"r²SCAN": -6.0, "r²SCAN+rVV10": -6.0, "PBEsol": -5.9, "RPBE": -5.8}}, "log₁₀ of the permeability in the fastest direction, in atoms m⁻¹ s⁻¹": {"under Ar": {"100 °C": {"r²SCAN": -145.5, "r²SCAN+rVV10": -144.2, "PBEsol": -134.7, "RPBE": -141.1}, "400 °C": {"r²SCAN": -74.1, "r²SCAN+rVV10": -73.3, "PBEsol": -68.0, "RPBE": -71.6}, "800 °C": {"r²SCAN": -40.9, "r²SCAN+rVV10": -40.4, "PBEsol": -37.1, "RPBE": -39.4}}}}, "the lowest form, in r²SCAN": {"form": "The guest lies 1.54 Å from the nearest site, which is one of Al. Sites with no atom of their own within 0.7 Å: Al (1.5 Å from the guest), Al (1.5 Å from the guest). An atom of Al (2.3 Å from the guest) lies off the sites, or shares one. An atom of Al (2.3 Å from the guest) lies off the sites, or shares one.", "guest's nearest atoms' distances, Å": {"Al": [2.25, 2.25], "Ru": [2.34, 2.34, 2.34, 2.34]}, "guest's Bader charge, e": -0.48, "guest's Bader volume, Å³": 13.2, "quanta of the guest's vibrations, meV": [31, 31, 35], "relaxation volume, Å³": 26.3, "strain energy of the fixed cell, eV": 0.25, "atoms around the guest (x y z from it, Å)": "Al 0.00 2.25 0.00; Al 0.00 -2.25 0.00; Ru -1.60 0.00 -1.71; Ru 1.60 0.00 -1.71; Ru -1.60 0.00 1.71; Ru 1.60 0.00 1.71; Al 0.00 1.63 -2.86; Al 0.00 -1.63 -2.86; Al 0.00 1.63 2.86; Al 0.00 -1.63 2.86; Al -3.11 1.59 0.00; Al 3.11 1.59 0.00; Al -3.11 -1.59 0.00; Al 3.11 -1.59 0.00"}, "the highest saddle for travel within the (0 0 1) plane, in r²SCAN": {"on a hop in which": "the guest moves 2.18 Å and an atom of Al moves 1.01 Å", "form": "The guest lies 1.59 Å from the nearest site, which is one of Ru.", "guest's nearest atoms' distances, Å": {"Ru": [2.16, 2.16], "Al": [2.19, 2.53, 2.53]}, "guest's Bader charge, e": -0.47, "guest's Bader volume, Å³": 13.6, "quanta of the guest's vibrations across the path, meV": [34, 58], "relaxation volume, Å³": 28.7, "strain energy of the fixed cell, eV": 0.3, "atoms around the guest (x y z from it, Å)": "Ru -0.39 -0.39 -2.09; Ru -0.39 -0.39 2.09; Al 1.55 1.55 0.00; Al -2.13 1.37 0.00; Al 1.37 -2.13 0.00; Al -2.00 -2.00 0.00; Ru -0.35 2.72 -1.56; Ru 2.72 -0.35 -1.56; Ru -0.35 2.72 1.56; Ru 2.72 -0.35 1.56; Al 1.25 1.25 -2.87; Al 1.25 1.25 2.87"}, "the highest saddle for travel in all three dimensions, in r²SCAN": {"on a hop in which": "the guest moves 2.4 Å", "form": "The guest lies 1.38 Å from the nearest site, which is one of Al.", "guest's nearest atoms' distances, Å": {"Al": [2.06, 2.06, 2.53, 2.53], "Ru": [2.45, 2.45]}, "guest's Bader charge, e": -0.66, "guest's Bader volume, Å³": 14.0, "quanta of the guest's vibrations across the path, meV": [25, 52], "relaxation volume, Å³": 27.7, "strain energy of the fixed cell, eV": 0.28, "atoms around the guest (x y z from it, Å)": "Al -1.36 -0.76 1.35; Al 0.76 1.36 -1.35; Ru -0.95 -0.53 -2.19; Ru 0.53 0.95 2.19; Al 2.28 -0.65 0.88; Al 0.65 -2.28 -0.88; Al -2.59 1.03 -0.82; Al -1.03 2.59 0.82; Ru 0.57 -2.11 2.14; Ru 2.11 -0.57 -2.14; Al 2.10 2.53 0.86; Al -2.53 -2.10 -0.86; Ru -1.05 2.57 -2.12; Ru -2.57 1.05 2.12"}, "path": {"about": "These hops can be repeated without end, with any steps between forms that differ by under 0.35 Å, which are taken to have no barrier and aren't listed. Energies here are r²SCAN's with the quicker settings, which can be 0.1 eV or more off, over form A, which is the lowest. A form with no energy wasn't fully relaxed in DFT, and its shape may be a learned potential's.", "forms": {"A": {"energy, eV": 0.0, "form": "The guest lies 1.54 Å from the nearest site, which is one of Al. Sites with no atom of their own within 0.7 Å: Al (1.5 Å from the guest), Al (1.5 Å from the guest). An atom of Al (2.3 Å from the guest) lies off the sites, or shares one. An atom of Al (2.3 Å from the guest) lies off the sites, or shares one.", "guest's nearest atoms' distances, Å": {"Al": [2.25, 2.25], "Ru": [2.34, 2.34, 2.34, 2.34]}}}, "hops": [{"from": "A", "to": "A", "in which": "the guest moves 2.18 Å and an atom of Al moves 1.01 Å", "top, eV": 0.83}]}, "notes_on_the_results": {"doubts": ["The fixed cell holds 0.25 eV of strain with the lowest interstitial, and in a larger one its energy would probably be lower by half of that or more.", "The fixed cell holds 0.30 eV of strain with the highest saddle, and in a larger one its energy would probably be lower by half of that or more.", "The fixed cell holds 0.28 eV of strain with the highest saddle of a further direction, and in a larger one its energy would probably be lower by half of that or more."]}, "run_times": ["a perfect crystal, relaxed in r²SCAN in VASP, 4 runs (1 to 5 atoms): 50 to 1,360 s each on 32 vCPUs (AMD EPYC).", "a perfect crystal, relaxed in PBEsol in VASP, 3 runs (1 to 5 atoms): 27 to 375 s each on 32 vCPUs (AMD EPYC).", "a perfect crystal, relaxed in RPBE in VASP, 3 runs (1 to 5 atoms): 27 to 685 s each on 32 vCPUs (AMD EPYC).", "a perfect crystal, relaxed in r²SCAN+rVV10 in VASP, 3 runs (1 to 5 atoms): 52 to 811 s each on 32 vCPUs (AMD EPYC, Intel Xeon).", "a reference gas, relaxed in r²SCAN in VASP, with its vibrations (1 atoms): 55 s on 16 vCPUs (AMD EPYC).", "a reference gas, relaxed in PBEsol in VASP, with its vibrations (1 atoms): 25 s on 16 vCPUs (Intel Xeon).", "a reference gas, relaxed in RPBE in VASP, with its vibrations (1 atoms): 31 s on 16 vCPUs (AMD EPYC).", "a reference gas, relaxed in r²SCAN+rVV10 in VASP, with its vibrations (1 atoms): 80 s on 16 vCPUs (Intel Xeon).", "single points in r²SCAN and r²SCAN+rVV10 in VASP, with Bader charges by critic2, and r²SCAN's levels on the fine mesh, 6 runs (125 to 126 atoms): 2,652 to 4,508 s each on 32 vCPUs (AMD EPYC, Intel Xeon).", "a PBEsol single point in VASP, on the coarse mesh, 6 runs (125 to 126 atoms): 717 to 1,093 s each on 16 vCPUs (AMD EPYC, Intel Xeon).", "a RPBE single point in VASP, on the coarse mesh, 6 runs (125 to 126 atoms): 686 to 1,157 s each on 16 vCPUs (AMD EPYC).", "a search for forms and paths with the learned potential PET-MAD-S 1.6, which only proposes structures (126 atoms): 1,010 s on 8 vCPUs (AMD EPYC).", "a search for forms and paths with the learned potential PET-OMat-S 1.0, which only proposes structures (126 atoms): 635 s on 8 vCPUs (AMD EPYC).", "the choice of the next runs, with any further paths from the learned potential PET-MAD-S 1.6, 16 runs: 2 to 326 s each on 4 vCPUs (AMD EPYC, Intel Xeon).", "a r²SCAN single point in VASP, to screen a proposed structure, 36 runs (126 atoms): 425 to 1,445 s each on 16 vCPUs (AMD EPYC, Intel Xeon).", "a r²SCAN relaxation in VASP, with the guest's force constants, 4 runs (126 atoms): 2,470 to 3,968 s each on 32 vCPUs (AMD EPYC, Intel Xeon).", "a r²SCAN search for a saddle in VASP, with the guest's force constants and a descent to its ends, 9 runs (126 atoms): 1,995 to 8,860 s each on 32 vCPUs (AMD EPYC, Intel Xeon).", "PBEsol single points in VASP, with and without spin, 2 runs (126 atoms): 1,345 to 1,524 s each on 16 vCPUs (AMD EPYC)."]}